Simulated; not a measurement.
{"material": "amorphous Si₈₁La₁₉ oxide", "family": "silicate, aluminate and oxynitride glasses", "design": {"Al": 0, "Mg": 0, "Sr": 0, "La": 19, "Y": 0, "Sc": 0, "Ta": 0, "Ti": 0, "nitrogen": 0}, "nominal_atomic_percent": {"Si": 27.88, "La": 6.54, "O": 65.58}, "method": "One small cell of this glass, which a learned potential quenched from the melt. r²SCAN in the DFT code relaxed the atoms without spin, in a cell whose volume the potential had set, and HSE06 was run on the result. A gap lies between a cell's highest filled and lowest empty levels at Γ, so tail and defect states count. The formation energy is from the elements' crystals and O₂ and N₂ molecules, with no correction. The quench is many orders of magnitude faster than any real melt's, and the glass has no hydrogen or pores, so a deposited film may be denser or lighter. This composition may crystallise or unmix when it is really melted.", "check_against_measurements": "None of these values has been checked against measurements.", "atoms_in_the_cell": {"La": 4, "O": 52, "Si": 23}, "shows_crystalline_order": false, "formation_energy_ev_per_atom": -3.034, "r2scan_gap_ev": 4.42, "hse06_gap_ev": 5.958, "relaxation": {"converged": true, "steps": 9, "energy_change_ev": -0.132, "largest_force_left_ev_per_angstrom": 0.03}, "structure_from_the_learned_potential": {"cubic_cell_side_angstrom": 10.6, "positions_angstrom": {"La": [[10.211, 0.346, 7.505], [4.524, 9.351, 9.481], [1.238, 7.414, 8.08], [3.095, 2.835, 0.44]], "O": [[5.829, 4.764, 5.469], [7.179, 1.22, 1.276], [4.513, 0.937, 7.278], [2.322, 2.786, 3.776], [0.832, 4.266, 5.304], [3.226, 2.931, 8.603], [10.018, 9.373, 9.186], [7.629, 6.19, 3.08], [3.947, 1.565, 2.09], [3.093, 3.418, 6.268], [9.307, 2.702, 1.384], [2.135, 5.343, 7.915], [2.251, 8.694, 1.983], [10.206, 6.044, 2.756], [4.171, 4.76, 10.47], [9.163, 3.073, 9.321], [10.095, 7.552, 0.507], [1.638, 6.234, 1.146], [8.352, 9.489, 0.735], [4.797, 7.098, 5.173], [1.751, 0.92, 7.453], [7.097, 3.649, 2.4], [3.338, 0.723, 9.606], [5.203, 5.357, 3.061], [4.155, 7.138, 1.014], [8.155, 7.518, 9.418], [2.41, 8.103, 9.986], [6.361, 8.978, 8.107], [6.453, 5.676, 0.831], [10.065, 4.956, 0.315], [5.528, 6.965, 9.457], [0.298, 9.121, 3.702], [2.297, 0.167, 3.638], [0.897, 2.71, 10.533], [2.598, 8.309, 4.58], [9.186, 7.462, 4.771], [5.729, 9.652, 0.761], [4.693, 9.617, 5.465], [3.23, 8.197, 7.164], [6.666, 0.683, 5.507], [9.45, 2.807, 6.634], [8.308, 1.653, 3.623], [4.348, 1.486, 4.712], [8.936, 10.149, 5.14], [6.903, 6.415, 7.326], [9.692, 5.025, 7.381], [7.222, 3.885, 7.654], [7.168, 9.962, 3.102], [0.134, 8.889, 6.412], [9.004, 4.834, 4.803], [3.169, 5.222, 4.526], [4.768, 4.856, 7.77]], "Si": [[3.267, 1.456, 3.517], [9.115, 8.549, 10.258], [2.585, 7.542, 0.896], [7.047, 10.191, 1.455], [3.142, 1.351, 8.124], [10.056, 3.339, 0.109], [6.794, 7.506, 8.524], [5.065, 0.534, 5.779], [4.75, 5.618, 4.57], [6.182, 4.995, 7.038], [2.353, 3.904, 4.938], [3.814, 8.296, 5.672], [8.791, 3.726, 7.912], [7.718, 0.3, 4.317], [7.963, 2.315, 2.167], [0.01, 6.191, 1.199], [9.962, 8.858, 4.991], [1.9, 9.225, 3.459], [6.625, 5.179, 2.343], [9.023, 6.153, 3.85], [5.034, 6.061, 0.139], [9.978, 4.248, 5.921], [3.274, 4.269, 7.661]]}}, "structure_relaxed_by_dft": {"cubic_cell_side_angstrom": 10.6, "positions_angstrom": {"La": [[10.246, 0.336, 7.54], [4.516, 9.328, 9.514], [1.231, 7.386, 8.121], [3.07, 2.816, 0.411]], "O": [[5.86, 4.77, 5.435], [7.148, 1.218, 1.301], [4.49, 0.893, 7.251], [2.253, 2.687, 3.839], [0.889, 4.321, 5.347], [3.254, 2.922, 8.582], [10.027, 9.369, 9.191], [7.764, 6.193, 2.98], [3.868, 1.57, 2.075], [3.152, 3.456, 6.258], [9.252, 2.734, 1.407], [2.171, 5.341, 7.938], [2.25, 8.58, 2.033], [10.335, 6.11, 2.795], [4.19, 4.737, 10.473], [9.124, 3.144, 9.333], [10.105, 7.584, 0.531], [1.639, 6.178, 1.055], [8.345, 9.517, 0.704], [4.704, 7.033, 5.329], [1.741, 0.984, 7.389], [7.023, 3.662, 2.417], [3.281, 0.698, 9.57], [5.275, 5.55, 3.056], [4.155, 7.13, 0.947], [8.174, 7.516, 9.414], [2.35, 8.132, 10.008], [6.371, 8.989, 8.131], [6.474, 5.692, 0.799], [9.984, 4.998, 0.365], [5.538, 6.945, 9.418], [0.278, 9.104, 3.695], [2.336, 0.078, 3.666], [0.839, 2.767, 10.547], [2.52, 8.234, 4.658], [9.191, 7.461, 4.799], [5.722, 9.645, 0.79], [4.634, 9.58, 5.446], [3.182, 8.243, 7.237], [6.648, 0.611, 5.52], [9.486, 2.839, 6.647], [8.241, 1.677, 3.652], [4.37, 1.458, 4.671], [8.944, 10.167, 5.132], [6.936, 6.436, 7.302], [9.715, 5.072, 7.362], [7.242, 3.902, 7.605], [7.192, 9.946, 3.101], [0.123, 8.908, 6.42], [9.063, 4.838, 4.777], [3.217, 5.128, 4.381], [4.799, 4.883, 7.755]], "Si": [[3.249, 1.403, 3.51], [9.115, 8.556, 10.261], [2.582, 7.502, 0.876], [7.041, 10.183, 1.455], [3.138, 1.344, 8.103], [10.01, 3.384, 0.139], [6.809, 7.518, 8.518], [5.04, 0.491, 5.762], [4.757, 5.624, 4.566], [6.204, 5.023, 7.005], [2.384, 3.866, 4.921], [3.744, 8.277, 5.733], [8.81, 3.779, 7.903], [7.701, 0.29, 4.319], [7.905, 2.33, 2.19], [0.02, 6.216, 1.203], [9.96, 8.87, 4.998], [1.887, 9.151, 3.49], [6.663, 5.227, 2.317], [9.102, 6.169, 3.838], [5.049, 6.039, 0.094], [10.024, 4.266, 5.925], [3.309, 4.273, 7.671]]}}, "run_times": ["a learned potential's quench at 7 K/ps in LAMMPS, 4 melts to a run, 4 runs (398 to 401 atoms): 3,164 to 3,946 s each on 4 vCPUs (AMD EPYC, Intel Xeon).", "a learned potential's quench of 6 small cells in LAMMPS (81 atoms): 206 s on 4 vCPUs (AMD EPYC).", "r²SCAN relaxation, 6 runs (79 to 81 atoms): 27 to 114 s each on 16 vCPUs (AMD EPYC, Intel Xeon).", "r²SCAN single point, 6 runs (79 to 81 atoms): 8 to 16 s each on 16 vCPUs (AMD EPYC, Intel Xeon).", "HSE06 single point, 6 runs (79 to 81 atoms): 15 to 41 s each on 16 vCPUs (AMD EPYC, Intel Xeon)."]}